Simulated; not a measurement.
{"series": "Selective deposition: AlCl₃ [aluminium trichloride] on a layer of each inhibitor on bare Mo(110)", "what_changes": "the inhibitor", "about": "These values are gathered from the members' own records, and the series may have further members that aren't given here. A pair of members is compared in the methods that have both. The methods disagree on it if two put it in opposite orders, each by more than any stated margin, and it's otherwise too close to tell if one is within that margin. Signs are counted likewise. A percentage is null where the mean size is within the margin. Agreement between methods doesn't show that they're right.", "quantities": [{"quantity": "the whole precursor's adsorption energy on the full layer, in eV", "methods_and_checks": ["Plane-wave PAW DFT on slabs in the DFT code. Learned potentials proposed the structures, r²SCAN+rVV10 converged them, and any other method is a single point on those. Energies have no zero-point terms. Each member has the fastest of its searched reactions, by transition-state theory at 250 °C and 10 Pa, so the sort can change along the series. A product can fall back until its by-product leaves, or until a further step uses it up, which is assumed to take a second. An H atom that splits off an arriving molecule on a metal is assumed not to return. The layer is one packing in a small periodic cell, on an ideal slab, and a missing molecule repeats in every cell. A real layer has a range of gaps, and boundaries and dirt, and can spread aside to make room. A co-reactant can also change it, as by hydrolysing a silane's remaining ligands. So these numbers don't say whether a real film grows. No barrier in a layer has been checked against a measurement. Forty cases on layers were searched again, from another seed and with twice the effort. In r²SCAN+rVV10, 76 bound states moved by 0.06 eV on average (5% of the binding), and three were lower by 0.2 to 0.9 eV. 126 reactions' tops moved by 0.15 eV (13% of their mean distance from the gas's level): 12 were lower by 0.2 to 1.3 eV, and 14 higher by 0.2 to 1.0. So the fastest rate at 250 °C moved over a hundredfold on 17 of 75 faces. Both searches share their potentials and their rules for sites, and can miss the same path. These are calculated steps on ideal slabs, and no forecast of whether or where a film grows, even where the methods agree. A rule that we built on such steps called 22 of 50 published cases of selective deposition rightly (44%), where always saying “no selectivity” gets 25."], "members": [{"member": "BuSH [butanethiol]", "r²SCAN+rVV10": -0.52, "rev-vdW-DF2": -0.42, "optB88-vdW": -0.55}, {"member": "SiMe₃(NMe₂) [(dimethylamino)trimethylsilane]", "r²SCAN+rVV10": -2.28, "rev-vdW-DF2": -1.99, "optB88-vdW": -2.01}, {"member": "aniline", "r²SCAN+rVV10": -1.89, "rev-vdW-DF2": -1.62, "optB88-vdW": -1.78}], "agreement": {"margin": 0.1, "all methods": {"on_each_member's_sign": {"agree": 3, "disagree": 0}, "on_each_pair's_order": {"agree": 3, "disagree": 0}}, "rev-vdW-DF2 against r²SCAN+rVV10": {"on_each_member's_sign": {"agree": 3, "disagree": 0}, "on_each_pair's_order": {"agree": 3, "disagree": 0}, "mean_difference": 0.22, "mean_absolute_difference_as_percent_of_the_mean_size": 14.1, "mean_absolute_difference_in_changes_between_members_as_percent_of_their_mean_size": 10.8}, "optB88-vdW against r²SCAN+rVV10": {"on_each_member's_sign": {"agree": 3, "disagree": 0}, "on_each_pair's_order": {"agree": 3, "disagree": 0}, "mean_difference": 0.117, "mean_absolute_difference_as_percent_of_the_mean_size": 8.7, "mean_absolute_difference_in_changes_between_members_as_percent_of_their_mean_size": 17.0}}}, {"quantity": "the energy of the fastest reaction's top on the full layer, from the reactants, in eV", "methods_and_checks": ["Plane-wave PAW DFT on slabs in the DFT code. Learned potentials proposed the structures, r²SCAN+rVV10 converged them, and any other method is a single point on those. Energies have no zero-point terms. Each member has the fastest of its searched reactions, by transition-state theory at 250 °C and 10 Pa, so the sort can change along the series. A product can fall back until its by-product leaves, or until a further step uses it up, which is assumed to take a second. An H atom that splits off an arriving molecule on a metal is assumed not to return. The layer is one packing in a small periodic cell, on an ideal slab, and a missing molecule repeats in every cell. A real layer has a range of gaps, and boundaries and dirt, and can spread aside to make room. A co-reactant can also change it, as by hydrolysing a silane's remaining ligands. So these numbers don't say whether a real film grows. No barrier in a layer has been checked against a measurement. Forty cases on layers were searched again, from another seed and with twice the effort. In r²SCAN+rVV10, 76 bound states moved by 0.06 eV on average (5% of the binding), and three were lower by 0.2 to 0.9 eV. 126 reactions' tops moved by 0.15 eV (13% of their mean distance from the gas's level): 12 were lower by 0.2 to 1.3 eV, and 14 higher by 0.2 to 1.0. So the fastest rate at 250 °C moved over a hundredfold on 17 of 75 faces. Both searches share their potentials and their rules for sites, and can miss the same path. These are calculated steps on ideal slabs, and no forecast of whether or where a film grows, even where the methods agree. A rule that we built on such steps called 22 of 50 published cases of selective deposition rightly (44%), where always saying “no selectivity” gets 25."], "members": [{"member": "BuSH [butanethiol]", "note": "AlCl₃ → its products* (Al–Cl parted). Its top is a constrained structure, and no saddle. Somewhere on its path inhibitors have moved across the face, with no barrier calculated for that.", "r²SCAN+rVV10": 1.58, "rev-vdW-DF2": 1.89, "optB88-vdW": 1.86}, {"member": "SiMe₃(NMe₂) [(dimethylamino)trimethylsilane]", "note": "AlCl₃ → AlCl₂* + Cl*, where the product has changes beyond this equation (1 more Cl parted from the Al). Somewhere on its path inhibitors have moved across the face, with no barrier calculated for that. Somewhere on its path other bonds changed too, or an inhibitor was pushed up.", "r²SCAN+rVV10": -2.4, "rev-vdW-DF2": -2.13, "optB88-vdW": -2.16}, {"member": "aniline", "note": "[C₆H₅N]H* + AlCl₃ → [C₆H₅N]AlCl₂* + HCl, where the inhibitor's group is in square brackets. Its top is a constrained structure, and no saddle. Its products apart lie higher still.", "r²SCAN+rVV10": 0.2, "rev-vdW-DF2": 0.34, "optB88-vdW": 0.25}], "agreement": {"margin": 0.1, "all methods": {"on_each_member's_sign": {"agree": 3, "disagree": 0}, "on_each_pair's_order": {"agree": 3, "disagree": 0}}, "rev-vdW-DF2 against r²SCAN+rVV10": {"on_each_member's_sign": {"agree": 3, "disagree": 0}, "on_each_pair's_order": {"agree": 3, "disagree": 0}, "mean_difference": 0.24, "mean_absolute_difference_as_percent_of_the_mean_size": 17.2, "mean_absolute_difference_in_changes_between_members_as_percent_of_their_mean_size": 4.3}, "optB88-vdW against r²SCAN+rVV10": {"on_each_member's_sign": {"agree": 3, "disagree": 0}, "on_each_pair's_order": {"agree": 3, "disagree": 0}, "mean_difference": 0.19, "mean_absolute_difference_as_percent_of_the_mean_size": 13.6, "mean_absolute_difference_in_changes_between_members_as_percent_of_their_mean_size": 5.8}}}, {"quantity": "the whole precursor's adsorption energy on the layer with one molecule missing, in eV", "methods_and_checks": ["Plane-wave PAW DFT on slabs in the DFT code. Learned potentials proposed the structures, r²SCAN+rVV10 converged them, and any other method is a single point on those. Energies have no zero-point terms. Each member has the fastest of its searched reactions, by transition-state theory at 250 °C and 10 Pa, so the sort can change along the series. A product can fall back until its by-product leaves, or until a further step uses it up, which is assumed to take a second. An H atom that splits off an arriving molecule on a metal is assumed not to return. The layer is one packing in a small periodic cell, on an ideal slab, and a missing molecule repeats in every cell. A real layer has a range of gaps, and boundaries and dirt, and can spread aside to make room. A co-reactant can also change it, as by hydrolysing a silane's remaining ligands. So these numbers don't say whether a real film grows. No barrier in a layer has been checked against a measurement. Forty cases on layers were searched again, from another seed and with twice the effort. In r²SCAN+rVV10, 76 bound states moved by 0.06 eV on average (5% of the binding), and three were lower by 0.2 to 0.9 eV. 126 reactions' tops moved by 0.15 eV (13% of their mean distance from the gas's level): 12 were lower by 0.2 to 1.3 eV, and 14 higher by 0.2 to 1.0. So the fastest rate at 250 °C moved over a hundredfold on 17 of 75 faces. Both searches share their potentials and their rules for sites, and can miss the same path. These are calculated steps on ideal slabs, and no forecast of whether or where a film grows, even where the methods agree. A rule that we built on such steps called 22 of 50 published cases of selective deposition rightly (44%), where always saying “no selectivity” gets 25."], "members": [{"member": "BuSH [butanethiol]", "note": "It binds more strongly beyond a barrier to its entry.", "r²SCAN+rVV10": -0.5, "rev-vdW-DF2": -0.49, "optB88-vdW": -0.67}, {"member": "SiMe₃(NMe₂) [(dimethylamino)trimethylsilane]", "r²SCAN+rVV10": -3.14, "rev-vdW-DF2": -2.89, "optB88-vdW": -2.92}, {"member": "aniline", "r²SCAN+rVV10": -3.31, "rev-vdW-DF2": -3.04, "optB88-vdW": -3.07}], "agreement": {"margin": 0.1, "all methods": {"on_each_member's_sign": {"agree": 3, "disagree": 0}, "on_each_pair's_order": {"agree": 3, "disagree": 0}}, "rev-vdW-DF2 against r²SCAN+rVV10": {"on_each_member's_sign": {"agree": 3, "disagree": 0}, "on_each_pair's_order": {"agree": 3, "disagree": 0}, "mean_difference": 0.177, "mean_absolute_difference_as_percent_of_the_mean_size": 7.6, "mean_absolute_difference_in_changes_between_members_as_percent_of_their_mean_size": 9.3}, "optB88-vdW against r²SCAN+rVV10": {"on_each_member's_sign": {"agree": 3, "disagree": 0}, "on_each_pair's_order": {"agree": 3, "disagree": 0}, "mean_difference": 0.0967, "mean_absolute_difference_as_percent_of_the_mean_size": 9.1, "mean_absolute_difference_in_changes_between_members_as_percent_of_their_mean_size": 14.6}}}]}